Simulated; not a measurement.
{"series": "Single impacts of Ar at 50 eV on Si₀.₅Ge₀.₅(100), along the normal, aimed at a point 0.1 Å from the highest atom of the first element in the host's formula", "what_changes": "the surface's ending or coverage, and with it the atoms at the aim", "about": "These values are gathered from the members' own records, and the series may have further members that aren't given here. A pair of members is compared in the methods that have both. The methods disagree on it if two put it in opposite orders, each by more than any stated margin, and it's otherwise too close to tell if one is within that margin. Signs are counted likewise. A percentage is null where the mean size is within the margin. Agreement between methods doesn't show that they're right.", "quantities": [{"quantity": "the share of its energy that the projectile takes away, in %", "methods_and_checks": ["Each value is from one trajectory of a neutral atom into a slab at rest, by Born–Oppenheimer dynamics in VASP in the functional that is named. It hasn't been checked against measurements. The periodic cells are small, which can change what leaves and the damage. Such cells were tested against much larger ones with Ar, on a learned potential. Where either cell lost an atom off its top, both lost as many in about 70%. The counts of broken bonds differed by 28% of their mean. Bonds are judged by distance."], "members": [{"member": "Si₀.₅Ge₀.₅(100)-(2×1), with one Cl on each dimer atom", "note": "In r²SCAN: The Ar is reflected, and keeps 1.40 eV (2.8% of its energy). Nothing else leaves within 614 fs. The impact reaches the slab's back, so the slab wasn't relaxed. Its own record lists a doubt.", "r²SCAN": 2.8}, {"member": "Si₀.₅Ge₀.₅(100)-(2×1), with one H on each dimer atom", "note": "In r²SCAN: The Ar is reflected, and keeps 0.36 eV (0.7% of its energy). Knocked off the top: H. The impact reaches the slab's back, so the slab wasn't relaxed. Its own record lists a doubt.", "r²SCAN": 0.7}, {"member": "bare Si₀.₅Ge₀.₅(100), with buckled dimers (p(2×2))", "note": "In r²SCAN: The Ar is reflected, and keeps 0.98 eV (2.0% of its energy). Knocked out through the back: Si. The impact reaches the slab's back, so the slab wasn't relaxed. Its own record lists a doubt.", "r²SCAN": 2.0}]}, {"quantity": "the projectile's greatest depth beneath the top layer of Si and Ge atoms, in Å", "methods_and_checks": ["Each value is from one trajectory of a neutral atom into a slab at rest, by Born–Oppenheimer dynamics in VASP in the functional that is named. It hasn't been checked against measurements. That layer's height is the one above which the slab at rest has about one such atom per 30 Å²."], "members": [{"member": "Si₀.₅Ge₀.₅(100)-(2×1), with one Cl on each dimer atom", "note": "Its highest Si, which is bonded to 3 Ge and 1 Cl, lies 0.0 Å above that layer, and its highest atom of any kind 2.1 Å. Its own record lists a doubt.", "r²SCAN": -1.28}, {"member": "Si₀.₅Ge₀.₅(100)-(2×1), with one H on each dimer atom", "note": "Its highest Ge, which is bonded to 2 Ge, 1 Si and 1 H, lies 0.0 Å above that layer, and its highest atom of any kind 1.5 Å. Its own record lists a doubt.", "r²SCAN": -0.3}, {"member": "bare Si₀.₅Ge₀.₅(100), with buckled dimers (p(2×2))", "note": "Its highest Ge, which is bonded to 2 Ge and 1 Si, lies 0.9 Å above that layer, and its highest atom of any kind 0.9 Å. Its own record lists a doubt."}]}, {"quantity": "the greatest kinetic energy of any of the slab's atoms, in eV", "methods_and_checks": ["Each value is from one trajectory of a neutral atom into a slab at rest, by Born–Oppenheimer dynamics in VASP in the functional that is named. It hasn't been checked against measurements."], "members": [{"member": "Si₀.₅Ge₀.₅(100)-(2×1), with one Cl on each dimer atom", "note": "Its own record lists a doubt.", "r²SCAN": 30.94}, {"member": "Si₀.₅Ge₀.₅(100)-(2×1), with one H on each dimer atom", "note": "Its own record lists a doubt.", "r²SCAN": 34.89}, {"member": "bare Si₀.₅Ge₀.₅(100), with buckled dimers (p(2×2))", "note": "Its own record lists a doubt.", "r²SCAN": 40.64}]}, {"quantity": "the potential energy at the step with the greatest force on the projectile, in eV", "methods_and_checks": ["Single points in VASP on structures from one r²SCAN trajectory for each member, counted from the slab at rest and the projectile far away. All the methods share those structures, and what an impact leaves is partly chance, so their agreement doesn't make a jump between members a trend. No such energy has been checked against a measurement."], "members": [{"member": "Si₀.₅Ge₀.₅(100)-(2×1), with one Cl on each dimer atom", "note": "Its own record lists a doubt.", "r²SCAN": 20.65, "r²SCAN+rVV10": 20.5, "PBEsol": 19.59, "RPBE": 20.68}, {"member": "Si₀.₅Ge₀.₅(100)-(2×1), with one H on each dimer atom", "note": "Its own record lists a doubt.", "r²SCAN": 19.97, "r²SCAN+rVV10": 19.79, "PBEsol": 19.16, "RPBE": 20.48}, {"member": "bare Si₀.₅Ge₀.₅(100), with buckled dimers (p(2×2))", "note": "Its own record lists a doubt.", "r²SCAN": 23.42, "r²SCAN+rVV10": 23.28, "PBEsol": 22.77, "RPBE": 24.05}], "agreement": {"margin": 0.2, "all methods": {"on_each_member's_sign": {"agree": 3, "disagree": 0}, "on_each_pair's_order": {"agree": 2, "disagree": 0, "too_close_to_tell": 1}}, "r²SCAN+rVV10 against r²SCAN": {"on_each_member's_sign": {"agree": 3, "disagree": 0}, "on_each_pair's_order": {"agree": 3, "disagree": 0}, "mean_difference": -0.157, "mean_absolute_difference_as_percent_of_the_mean_size": 0.7, "mean_absolute_difference_in_changes_between_members_as_percent_of_their_mean_size": 1.2}, "PBEsol against r²SCAN": {"on_each_member's_sign": {"agree": 3, "disagree": 0}, "on_each_pair's_order": {"agree": 3, "disagree": 0}, "mean_difference": -0.84, "mean_absolute_difference_as_percent_of_the_mean_size": 3.9, "mean_absolute_difference_in_changes_between_members_as_percent_of_their_mean_size": 11.9}, "RPBE against r²SCAN": {"on_each_member's_sign": {"agree": 3, "disagree": 0}, "on_each_pair's_order": {"agree": 2, "disagree": 0, "too_close_to_tell": 1}, "mean_difference": 0.39, "mean_absolute_difference_as_percent_of_the_mean_size": 1.8, "mean_absolute_difference_in_changes_between_members_as_percent_of_their_mean_size": 17.4}}}]}